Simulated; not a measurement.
{"series": "Ideal strengths of anti-rutile-type Ti2N", "what_changes": "the load", "about": "These values are gathered from the members' own records, and the series may have further members that aren't given here. A pair of members is compared in the methods that have both. The methods disagree on it if two put it in opposite orders, each by more than any stated margin, and it's otherwise too close to tell if one is within that margin. Signs are counted likewise. A percentage is null where the mean size is within the margin. Agreement between methods doesn't show that they're right.", "quantities": [{"quantity": "the peak stress, in GPa", "methods_and_checks": [{"for": ["tension along [0 0 1]", "tension along [1 0 0]", "tension along [1 1 0]"], "about": "The ideal strength is the first peak of the true stress against the engineering strain, along a path that keeps the cell's periodicity and the symmetry that the load leaves. It is an upper bound for a crystal with no defects, and real ones usually fail far below it. Each functional followed its own path in VASP 6.6.1 (a patched build). On the cases calculated so far, the main method missed its check against published measurements, most of them taken from abstracts or at second hand: the limit in tension should be at least the strength of the best whiskers, nanowires and sheets, and was 2.4 times that at the median of 31 axes. But it was over 10% below in 5, mostly fcc metals along [1 1 0], whose measurements are themselves doubtful. Over all, the order was right in 84% of the pairs whose measurements differ by over 30%."}, {"for": ["shear on (0 0 1) along [0 1 0]", "shear on (0 1 0) along [0 0 1]", "shear on (1 1 0) along [0 0 1]"], "about": "The ideal strength is the first peak of the true stress against the engineering strain, along a path that keeps the cell's periodicity and the symmetry that the load leaves. It is an upper bound for a crystal with no defects, and real ones usually fail far below it. Each functional followed its own path in VASP 6.6.1 (a patched build). On the cases calculated so far, the main method missed its check against published measurements, most of them taken from abstracts or at second hand: a crystal's lowest limit in shear differed from the stress at an indenter's first pop-in by 38% (1.9 GPa) at the median of 22 crystals, and was the higher in 12, and the order was right in 83% of the pairs whose measurements differ by over 30%."}], "members": [{"member": "tension along [0 0 1]", "r2SCAN": 41.9, "PBEsol": 42.5, "RPBE": 36.4}, {"member": "tension along [1 0 0]", "r2SCAN": 30.1, "PBEsol": 30.8, "RPBE": 25.5}, {"member": "tension along [1 1 0]", "note": "In r²SCAN the path becomes unstable at about 4.7% strain and 14.9 GPa, which is 46% of its highest stress, by a long elastic wave that runs along about (0, -1, 0) in x, y and z and moves the atoms along (0, 0, 1). Beyond that the crystal would leave this path. It may fail there, or turn into a less symmetric form that carries more, which wasn't followed.", "r2SCAN": 32.5, "PBEsol": 32.9, "RPBE": 27.6}, {"member": "shear on (0 0 1) along [0 1 0]", "note": "In r²SCAN the path becomes unstable at about 30.4% strain and 30.5 GPa, which is 93% of its highest stress, by a long elastic wave that runs along about (-0.4, 0, 0.9) in x, y and z and moves the atoms along (0, -1, 0). Beyond that the crystal would leave this path. It may fail there, or turn into a less symmetric form that carries more, which wasn't followed. In PBEsol the structure changes abruptly, or the stress dips, just past 19.2% strain and 23.8 GPa, so its highest stress may be another form's. In RPBE the structure changes abruptly, or the stress dips, just past 20.1% strain and 21.9 GPa, so its highest stress may be another form's.", "r2SCAN": 32.6, "RPBE": 27.9}, {"member": "shear on (0 1 0) along [0 0 1]", "r2SCAN": 21.9, "PBEsol": 21.1, "RPBE": 19.4}, {"member": "shear on (1 1 0) along [0 0 1]", "note": "In r²SCAN the path becomes unstable at very roughly 14.0% strain and 19.9 GPa, which is 74% of its highest stress, by a long elastic wave that runs along about (0, -1, 0) in x, y and z and moves the atoms along (-0.1, 0, -1). The tests place it only between 19.9 and 23.7 GPa. Beyond that the crystal would leave this path. It may fail there, or turn into a less symmetric form that carries more, which wasn't followed.", "r2SCAN": 26.8, "PBEsol": 25.2, "RPBE": 23.6}]}, {"quantity": "the strain at the peak, in per cent", "methods_and_checks": [{"for": ["tension along [0 0 1]", "tension along [1 0 0]", "tension along [1 1 0]"], "about": "The ideal strength is the first peak of the true stress against the engineering strain, along a path that keeps the cell's periodicity and the symmetry that the load leaves. It is an upper bound for a crystal with no defects, and real ones usually fail far below it. Each functional followed its own path in VASP 6.6.1 (a patched build). On the cases calculated so far, the main method missed its check against published measurements, most of them taken from abstracts or at second hand: the limit in tension should be at least the strength of the best whiskers, nanowires and sheets, and was 2.4 times that at the median of 31 axes. But it was over 10% below in 5, mostly fcc metals along [1 1 0], whose measurements are themselves doubtful. Over all, the order was right in 84% of the pairs whose measurements differ by over 30%."}, {"for": ["shear on (0 0 1) along [0 1 0]", "shear on (0 1 0) along [0 0 1]", "shear on (1 1 0) along [0 0 1]"], "about": "The ideal strength is the first peak of the true stress against the engineering strain, along a path that keeps the cell's periodicity and the symmetry that the load leaves. It is an upper bound for a crystal with no defects, and real ones usually fail far below it. Each functional followed its own path in VASP 6.6.1 (a patched build). On the cases calculated so far, the main method missed its check against published measurements, most of them taken from abstracts or at second hand: a crystal's lowest limit in shear differed from the stress at an indenter's first pop-in by 38% (1.9 GPa) at the median of 22 crystals, and was the higher in 12, and the order was right in 83% of the pairs whose measurements differ by over 30%."}], "members": [{"member": "tension along [0 0 1]", "r2SCAN": 27.5, "PBEsol": 30.0, "RPBE": 27.5}, {"member": "tension along [1 0 0]", "r2SCAN": 30.0, "PBEsol": 27.5, "RPBE": 30.0}, {"member": "tension along [1 1 0]", "note": "In r²SCAN the path becomes unstable at about 4.7% strain and 14.9 GPa, which is 46% of its highest stress, by a long elastic wave that runs along about (0, -1, 0) in x, y and z and moves the atoms along (0, 0, 1). Beyond that the crystal would leave this path. It may fail there, or turn into a less symmetric form that carries more, which wasn't followed.", "r2SCAN": 17.5, "PBEsol": 17.5, "RPBE": 17.5}, {"member": "shear on (0 0 1) along [0 1 0]", "note": "In r²SCAN the path becomes unstable at about 30.4% strain and 30.5 GPa, which is 93% of its highest stress, by a long elastic wave that runs along about (-0.4, 0, 0.9) in x, y and z and moves the atoms along (0, -1, 0). Beyond that the crystal would leave this path. It may fail there, or turn into a less symmetric form that carries more, which wasn't followed. In PBEsol the structure changes abruptly, or the stress dips, just past 19.2% strain and 23.8 GPa, so its highest stress may be another form's. In RPBE the structure changes abruptly, or the stress dips, just past 20.1% strain and 21.9 GPa, so its highest stress may be another form's.", "r2SCAN": 35.0, "RPBE": 35.0}, {"member": "shear on (0 1 0) along [0 0 1]", "r2SCAN": 17.5, "PBEsol": 17.5, "RPBE": 17.5}, {"member": "shear on (1 1 0) along [0 0 1]", "note": "In r²SCAN the path becomes unstable at very roughly 14.0% strain and 19.9 GPa, which is 74% of its highest stress, by a long elastic wave that runs along about (0, -1, 0) in x, y and z and moves the atoms along (-0.1, 0, -1). The tests place it only between 19.9 and 23.7 GPa. Beyond that the crystal would leave this path. It may fail there, or turn into a less symmetric form that carries more, which wasn't followed.", "r2SCAN": 23.2, "PBEsol": 23.3, "RPBE": 24.5}]}]}